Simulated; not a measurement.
{"series": "Local modes of v_P–H_i(0) across hosts", "what_changes": "the host", "about": "These values are gathered from the members' own records, and the series may have further members that aren't given here. A pair of members is compared in the methods that have both. The methods disagree on it if two put it in opposite orders, each by more than any stated margin, and it's otherwise too close to tell if one is within that margin. Signs are counted likewise. A percentage is null where the mean size is within the margin. Agreement between methods doesn't show that they're right.", "quantities": [{"quantity": "the harmonic wavenumber of the highest local vibrational mode of the defect's light atoms and their neighbours, in cm⁻¹", "methods_and_checks": ["Plane-wave PAW DFT in VASP, by finite displacements, in cells of 64 to 224 sites. Each method relaxes the defect itself, on one fixed lattice. A mode counts as local only outside the host's phonon bands, so a defect with none may still vibrate faster than one whose mode lies in a gap between them. Another method's value is for the mode that is highest in r²SCAN, though it may not be that method's own highest. It's r²SCAN's value times their ratio, which may be from a smaller cell or fewer k-points. A small v is a vacancy. For modes of H, r²SCAN passed a check against 43 measured lines, mostly stretches, in Si, Ge, III–V and II–VI compounds and oxides. Taking the anharmonic fundamental where one is given, it was 3.3% off on average and 12% at worst, and its changes between defects in one host were 15% off, with the right sign in all 61 that were over 3%. Ten of those stretches have only a harmonic value, which was 5% too high on average. With the same anharmonic shifts, HSE06 was about 4% off (mostly too high), PBEsol 6% (mostly too low) and RPBE 3%."], "members": [{"member": "zinc-blende GaP", "note": "In r²SCAN it lies 109% above the host's phonon bands. The light atom with the largest share is H (97%), which is nearest to Ga at 1.84 Å and Ga at 1.84 Å. It's sensitive to the cell's size.", "r²SCAN": 829.0, "PBEsol": 852.0, "RPBE": 898.0}, {"member": "zinc-blende InP", "note": "In r²SCAN it lies 173% above the host's phonon bands. The light atom with the largest share is H (99%), which is nearest to In at 2.00 Å and In at 2.01 Å. It's sensitive to the cell's size.", "r²SCAN": 932.0, "PBEsol": 908.0, "RPBE": 963.0}], "agreement": {"margin": 10.0, "all methods": {"on_each_member's_sign": {"agree": 2, "disagree": 0}, "on_each_pair's_order": {"agree": 1, "disagree": 0}}, "PBEsol against r²SCAN": {"on_each_member's_sign": {"agree": 2, "disagree": 0}, "on_each_pair's_order": {"agree": 1, "disagree": 0}, "mean_difference": -0.5, "mean_absolute_difference_as_percent_of_the_mean_size": 2.7, "mean_absolute_difference_in_changes_between_members_as_percent_of_their_mean_size": 45.6}, "RPBE against r²SCAN": {"on_each_member's_sign": {"agree": 2, "disagree": 0}, "on_each_pair's_order": {"agree": 1, "disagree": 0}, "mean_difference": 50.0, "mean_absolute_difference_as_percent_of_the_mean_size": 5.7, "mean_absolute_difference_in_changes_between_members_as_percent_of_their_mean_size": 36.9}}}]}